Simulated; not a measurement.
{"property": "local vibrational modes of a defect", "host": "β-Ga₂O₃", "formula": "Ga2O3", "defect": "Hf on a site of Ga paired with N on a site of O", "symbol": "Hf_Ga–N_O", "charge": "0", "space_group_of_the_host": "C2/m", "series": ["Local modes of N on a site of O paired with another defect, in β-Ga₂O₃", "Local modes of Hf_Ga–N_O in β-Ga₂O₃, by charge", "Local modes of Hf_Ga–N_O(0) across hosts"], "method": "Every value is calculated by DFT, and not measured, in the plane-wave PAW program VASP 6.6.1, and is in the meta-GGA r²SCAN unless it's under another method's name. The cell has 80 sites, on the lattice of r²SCAN in our DFT code, with one mean-value k-point, a cutoff of 500 eV and the PAW files Ga_d_GW, Hf_sv_GW, N_GW_new and O_GW_new. Each run began with a rough one in PBEsol. The form and spin that it starts from were the lowest at this charge in HSE06, in a search of many sites, shapes and spins in our DFT code, on an earlier build, in which this charge is stable for some Fermi levels. That leaves out states whose carrier spreads into the host's bands. Such a search misses a lower form in about 4% of cases. r²SCAN relaxed that start, and moved the light atom (N#1) by ±0.02 Å along three axes. The other force constants began as the perfect supercell's in r²SCAN, with guessed springs for new bonds. Those that a local mode needs were then calculated, by further moves along it, until at least 95% of it lay along calculated moves. That analysis is by our own code. To compare methods, the screened hybrid HSE06 and the GGAs PBEsol and RPBE were each set to relax the defect in that cell, and to move it there along the highest of those modes, up to three (only the highest of a degenerate set), allowing for a small change in their shape. All keep that one lattice. Each method's own would change its values. There is no dispersion term, spin–orbit coupling, temperature or zero-point expansion of the lattice.", "lab_check": "For modes of heavier atoms, r²SCAN passed a check against 45 measured lines in semiconductors, with none in an oxide. It found no mode for one. Its harmonic values of the rest were 2.0% off on average and 9% at worst, and its changes between defects in one host were 8% off, with the right sign in 269 of the 270 that were over 3%. HSE06 was about 2% off, and PBEsol and RPBE 3 to 4% too low. Over both H and heavier atoms, 45 isotope shifts were 4.6% off. Most of the measured lines were read in abstracts, reviews and tables, and no mode in a gap of the host's bands was among them.", "known_error": "In 95 defects in oxides, nitrides and other crystals with wide gaps, a cell of about twice this size changed local modes by 0.5% on average and 2.6% at most, but for one that relaxed otherwise. A 2×2×2 k-mesh changed those of about 120 defects by 0.2% on average and 3% at most. Harder PAW files at 950 eV changed 115 defects' modes by 0.5% on average and 7% at most. Moving every atom changed three defects' by at most 0.2%. A mode near a band's edge can count as local in one cell and not in another, and one can be missed if it's weakly localised, above all in a gap, or if it lies mostly on a displaced neighbour. Under 1,000 cm⁻¹ HSE06's values, which come from its forces, are now and then rough. ", "definitions": "A local mode here lies outside the perfect crystal's phonon bands (over 1% above their top, or in a gap and 2.5% clear of them), and has at least 30% of its kinetic energy on the light atoms and their neighbours. The defect's other atoms may have modes of their own, which are given apart, and only where they were calculated and lie over 2% above the bands. The point group is that of the atoms within about 3 Å of the defect, to 0.05 Å. Modes that it makes degenerate are given as one, at their mean, since the cell's shape and its k-points can split them, and can lower the point group too. Wavenumbers are harmonic unless they're called anharmonic, and are for each element's commonest isotope. Whether a mode shows in infrared absorption or Raman scattering isn't calculated. A light atom's force constants and own wavenumbers are with every other atom held, along its three principal axes, and aren't lines of a spectrum. Its quartiles are those of the wavenumbers among which its kinetic energy along that axis is shared once all atoms move. Inside the host's bands these are rough, since they rest mostly on the perfect crystal's force constants, and are no sharp lines. A small v is a vacancy.", "notes": ["In the run with a net spin of 2 μB the energy stopped changing before the density was self-consistent, so that energy is rough."], "structure_in_r²SCAN": {"shape": "One N lies on a 4-fold site of O, with 3 Ga at 1.85 to 1.99 Å and 1 Hf at 2.10 Å. One Hf lies on a 6-fold site of Ga, with 5 O at 2.01 to 2.18 Å and 1 N at 2.10 Å. Those two atoms are 2.10 Å apart.", "point_group": "C1", "atoms_Å": {"N#1": "0.000 0.000 0.000", "Ga#2": "-1.328 0.037 1.289", "Ga#3": "1.803 0.007 0.741", "Ga#4": "0.118 -1.496 -1.310", "Hf#5": "0.144 1.507 -1.449", "O#6": "0.553 -0.032 -2.678"}, "largest_force_left_eV/Å": 0.005}, "electrons_in_r²SCAN": {"net_spin_μB": 0, "least_gap_within_one_spin_at_the_k_point_eV": 3.79, "energies_of_other_net_spins_above_it_unrelaxed_eV": {"2 μB": 3.96}}, "top_of_the_host's_phonon_bands_in_r²SCAN": "809 cm⁻¹, from the force constants of a perfect cell of 170 sites. Those lack the long-range field of the longest longitudinal optical waves, which may lie higher, or in a gap. Without that field a gap among the optical bands can also close, and a mode in it then isn't listed.", "local_modes": [{"r²SCAN_wavenumber_cm⁻¹": 841, "degeneracy": 1, "lies": "4% above the host's phonon bands, but so near them that the longest longitudinal optical waves, which the cell lacks, may reach it", "motion": "It mainly stretches Ga#2–N#1.", "shares_of_its_kinetic_energy": {"N#1": 0.69, "O#6": 0.1, "Ga#2": 0.03}, "moves_for_a_longest_of_1": {"N#1": "0.63 0.14 -0.77", "Ga#2": "-0.06 0.00 0.07", "O#6": "0.01 0.10 0.35"}, "changes_of_bonds_with_those_moves": {"N#1–Ga#2": 1.08, "N#1–Ga#3": -0.3, "N#1–Ga#4": -0.45, "N#1–Hf#5": -0.68}, "isotopes_in_r²SCAN": [{"change": "¹⁵N in place of ¹⁴N at N#1", "wavenumber_cm⁻¹": 823, "shift_cm⁻¹": -17.9}, {"change": "¹⁸O in place of ¹⁶O at O#6", "wavenumber_cm⁻¹": 837, "shift_cm⁻¹": -3.8}], "by_method_cm⁻¹": {"r²SCAN": 841, "HSE06": 838, "PBEsol": 816, "RPBE": 830}, "methods'_range_as_%_of_their_mean": 3.0}], "light_atoms_in_r²SCAN": [{"atom": "N#1", "neighbours_Å": {"Ga#2": 1.851, "Ga#3": 1.949, "Ga#4": 1.992, "Hf#5": 2.095}, "principal_axes": [{"axis": "-0.64 -0.12 0.76", "force_constant_eV/Å²": 31.9, "own_wavenumber_cm⁻¹": 787, "quartiles_cm⁻¹": [790, 840, 840]}, {"axis": "-0.73 0.39 -0.56", "force_constant_eV/Å²": 19.0, "own_wavenumber_cm⁻¹": 607, "quartiles_cm⁻¹": [560, 620, 640]}, {"axis": "0.24 0.91 0.34", "force_constant_eV/Å²": 15.2, "own_wavenumber_cm⁻¹": 543, "quartiles_cm⁻¹": [520, 540, 590]}]}], "bonds_by_method_Å": {"N#1–Ga#2": {"r²SCAN": 1.851, "HSE06": 1.852, "PBEsol": 1.85, "RPBE": 1.847}}, "host_crystal": {"primitive_cell_Å": ["0.0000 3.0398 0.0000", "-1.3888 0.0000 5.6410", "6.1283 -1.5199 0.0022"], "supercell_matrices": {"80 sites": [[-1, 1, -1], [2, 0, -1], [-3, -1, -1]]}}, "run_times": ["r²SCAN relaxation, force constants and local modes, in VASP, in the small cell (80 atoms): 2,118 s on 16 vCPUs (AMD EPYC).", "HSE06 relaxation and displacements, in VASP, in the small cell (80 atoms): 2,749 s on 32 vCPUs (AMD EPYC).", "PBEsol relaxation and displacements, in VASP, in the small cell (80 atoms): 3,821 s on 16 vCPUs (AMD EPYC).", "RPBE relaxation and displacements, in VASP, in the small cell (80 atoms): 734 s on 16 vCPUs (AMD EPYC).", "r²SCAN single point at another spin, in VASP, in the small cell (80 atoms): 312 s on 16 vCPUs (AMD EPYC)."]}